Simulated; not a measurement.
{"series": "Single impacts of Cl at 25 eV on bare TiN(100), along the normal", "what_changes": "the aim", "about": "These values are gathered from the members' own records, and the series may have further members that aren't given here. A pair of members is compared in the methods that have both. The methods disagree on it if two put it in opposite orders, each by more than any stated margin, and it's otherwise too close to tell if one is within that margin. Signs are counted likewise. A percentage is null where the mean size is within the margin. Agreement between methods doesn't show that they're right.", "quantities": [{"quantity": "the share of its energy that the projectile takes away, in %", "methods_and_checks": ["Each value is from one trajectory of a neutral atom into a slab at rest, by Born–Oppenheimer dynamics in VASP in the functional that is named. It hasn't been checked against measurements. The periodic cells are small, which can change what leaves and the damage. Such cells were tested against much larger ones with Ar, on a learned potential. Where either cell lost an atom off its top, both lost as many in about 70%. The counts of broken bonds differed by 28% of their mean. Bonds are judged by distance."], "members": [{"member": "a point 0.1 Å from the highest Ti atom", "note": "In r²SCAN: The Cl is reflected, and keeps 1.56 eV (6.2% of its energy). Nothing else leaves within 228 fs. No bond is left broken or new.", "r²SCAN": 6.2}, {"member": "point 1 of an evenly scattered sequence", "note": "In r²SCAN: The Cl is reflected, but lacks 1.29 eV along the normal to get away, and so would fall back and probably bond, which wasn't followed. Nothing else leaves within 356 fs. No bond is left broken or new. Its own record lists a doubt.", "r²SCAN": 0.0}]}, {"quantity": "the projectile's greatest depth beneath the host's highest atom, in Å", "methods_and_checks": ["Each value is from one trajectory of a neutral atom into a slab at rest, by Born–Oppenheimer dynamics in VASP in the functional that is named. It hasn't been checked against measurements."], "members": [{"member": "a point 0.1 Å from the highest Ti atom", "r²SCAN": -1.13}, {"member": "point 1 of an evenly scattered sequence", "note": "Its own record lists a doubt.", "r²SCAN": -0.45}]}, {"quantity": "the greatest kinetic energy of any of the slab's atoms, in eV", "methods_and_checks": ["Each value is from one trajectory of a neutral atom into a slab at rest, by Born–Oppenheimer dynamics in VASP in the functional that is named. It hasn't been checked against measurements."], "members": [{"member": "a point 0.1 Å from the highest Ti atom", "r²SCAN": 17.34}, {"member": "point 1 of an evenly scattered sequence", "note": "Its own record lists a doubt.", "r²SCAN": 8.65}]}, {"quantity": "the potential energy at the step with the greatest force on the projectile, in eV", "methods_and_checks": ["Single points in VASP on structures from one r²SCAN trajectory for each member, counted from the slab at rest and the projectile far away. All the methods share those structures, and what an impact leaves is partly chance, so their agreement doesn't make a jump between members a trend. No such energy has been checked against a measurement."], "members": [{"member": "a point 0.1 Å from the highest Ti atom", "r²SCAN": 16.46, "r²SCAN+rVV10": 16.26, "PBEsol": 15.6, "RPBE": 17.13}, {"member": "point 1 of an evenly scattered sequence", "note": "Its own record lists a doubt.", "r²SCAN": 11.15, "r²SCAN+rVV10": 10.94, "PBEsol": 10.16, "RPBE": 11.87}], "agreement": {"margin": 0.2, "all methods": {"on_each_member's_sign": {"agree": 2, "disagree": 0}, "on_each_pair's_order": {"agree": 1, "disagree": 0}}, "r²SCAN+rVV10 against r²SCAN": {"on_each_member's_sign": {"agree": 2, "disagree": 0}, "on_each_pair's_order": {"agree": 1, "disagree": 0}, "mean_difference": -0.205, "mean_absolute_difference_as_percent_of_the_mean_size": 1.5, "mean_absolute_difference_in_changes_between_members_as_percent_of_their_mean_size": 0.2}, "PBEsol against r²SCAN": {"on_each_member's_sign": {"agree": 2, "disagree": 0}, "on_each_pair's_order": {"agree": 1, "disagree": 0}, "mean_difference": -0.925, "mean_absolute_difference_as_percent_of_the_mean_size": 6.7, "mean_absolute_difference_in_changes_between_members_as_percent_of_their_mean_size": 2.4}, "RPBE against r²SCAN": {"on_each_member's_sign": {"agree": 2, "disagree": 0}, "on_each_pair's_order": {"agree": 1, "disagree": 0}, "mean_difference": 0.695, "mean_absolute_difference_as_percent_of_the_mean_size": 5.0, "mean_absolute_difference_in_changes_between_members_as_percent_of_their_mean_size": 0.9}}}]}